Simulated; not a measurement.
{"reaction": "RhCl3 + Ga(CH3)3 → Rh(CH3)Cl2 + Ga(CH3)2Cl", "what": "Exchange of ligands in the gas: Cl on Rh changes places with CH3 on the Ga of Ga(CH3)3.", "about": "One reaction of two uncharged molecules in the gas. The first is a precursor for atomic layer or chemical vapour deposition, a fragment of one or the product of its earlier exchanges, and the other a co-reactant, etchant, by-product or radical that it may meet. Such reactions run where doses overlap, and are only analogues of those on a surface. The reaction was listed by rule, so the same pair may react faster in another way, and its molecules may never have been made. Each is taken as a monomer, though some, such as BH3 and many of Al's, dimerise. Formulas show which atoms are joined, and no multiple bonds.", "method": {"program": "PySCF 2.15.1, in Gaussian basis sets with density fitting. Elements beyond Kr have scalar-relativistic core potentials, and lighter ones no relativity.", "search": "The learned potential OrbMol-v2 searched each molecule's shapes, conformers and spins. It sought the path from random guesses with the bonds half made, and by drawing the free molecules together, and followed each saddle down on both sides. Isomers of one complex are taken to interconvert freely.", "structures": "The lowest few forms of each molecule and the lowest path's saddles were relaxed in ωB97X-D3(BJ), in def2-TZVP with def2-SVP on C and H. So were that path's intermediates, and the reactants' complex and the deepest one where the potential binds them by over 34 kJ/mol, in one whole spin. That functional also gave the harmonic vibrations (by finite differences), the dipoles, the Mayer bond orders and the Hirshfeld charges, whose free atoms are spherical, spin-restricted Hartree–Fock ones.", "energies": "Single points on those structures in def2-TZVPD, with no counterpoise correction. ωB97M-V is the main method, and each molecule has the spin that is lowest in it. Open shells are unrestricted, and so is a singlet saddle, pair's complex or molecule with a partly filled d shell, where ωB97X-D3(BJ) finds that lower. Those states were tested for stability only in that functional, from which the others start. The d⁰ molecules of Cr, Ru and Os were tested too, unless a doubt says otherwise, but are taken as open shells only where all four functionals prefer that by 8 kJ/mol or more, since exact exchange favours it. Other singlet molecules are restricted and untested. r²SCAN has no exact exchange, and usually puts barriers too low. Spin–orbit coupling is left out, but for the levels of free O, OH and halogen atoms, which are from separate first-order PBE0 runs in our DFT code.", "CCSD(T)": "On restricted Hartree–Fock orbitals with a frozen core, in def2-TZVPP, plus MP2's change on going to def2-QZVPP. It isn't extrapolated to a complete basis. Transition metals' outer s and p shells, and the d shells of Ga to Br and In to I, are correlated in these valence bases with no counterpoise correction, which overbinds their saddles and complexes (by up to 26 kJ/mol, or 39%, in a few tests in MP2).", "thermal_terms": "Ideal gases at 1 bar, of rigid rotors with unscaled harmonic vibrations, each in one conformer. The entropy of modes under about 100 cm⁻¹ is damped by Grimme's formula. All the methods share these terms.", "rates": "Transition-state theory from the free reactants over each saddle, with Eckart's tunnelling. That is in series with their meeting, as hard spheres 5 Å across, and with the products' parting, by detailed balance with such a meeting (or for a single product, with its falling apart at kT/h). They're forward rates, in the limit of high pressure, with any complex in a steady state. An error of 10 kJ/mol changes one eightfold at 300 °C. The shared entropies' error can be tenfold too, and isn't in the spread."}, "known_errors": ["Against measurements on small molecules, ωB97M-V missed three of our five marks. Its reaction enthalpies are off by 7 kJ/mol on average (8%) in 27 cases with no transition metal, which passed, and by 20 (24%) in 14 with one, which missed. Its 16 rates of abstraction are off threefold on average, which passed. Its 12 other rates are off twentyfold, and their changes between like cases by 106%, which missed. The worst are its only two of transition metals: Ti(NMe2)4 with NH3 is ten million times too slow, for no known reason, and Fe(CO)4 with H2, which changes spin, 20,000 times too fast. Its 20 activation energies are off by 7 kJ/mol (42%), which missed. In that order CCSD(T), which lacks that Ti case, is off by 6%, 16%, elevenfold, eightfold and 21%. Four more cases have no calculated rate. Nearly all the rates are of silanes and germanes, and none is of Mo, W, Ru, Rh or Ir, nor of an exchange between centres, a silylation, an addition to an oxo or a transfer of O.", "In 47 random cases with a rate, most of them small, a separate search from other random starts gave one over ten times higher in 1 (2%), by 300,000 times, and over ten times lower in 2.", "DFT refines only the potential's lowest saddle for a stage, unless that fails. "], "molecules": {"RhCl3": {"spin": "singlet", "other_spins_over_it_kJ_mol": {"triplet": {"ωB97M-V": 8.6, "PW6B95-D3(BJ)": -3.1, "PBE0-D3(BJ)": -10.5, "r²SCAN-D4": -22.6}, "quintet": {"ωB97M-V": 30.4, "PW6B95-D3(BJ)": 22.2, "PBE0-D3(BJ)": 11.1, "r²SCAN-D4": -10.9}}, "reacting_bonds": ["Rh–Cl 2.16 Å, order 1.09"], "charges_e": ["Rh +0.47"], "dipole_D": 2.44, "symmetry_number": 3}, "Ga(CH3)3": {"spin": "singlet", "reacting_bonds": ["Ga–C 1.97 Å, order 1.03"], "charges_e": ["Ga +0.52"], "dipole_D": 0.0, "symmetry_number": 6}, "Rh(CH3)Cl2": {"spin": "triplet", "other_spins_over_it_kJ_mol": {"singlet": {"ωB97M-V": 8.5, "PW6B95-D3(BJ)": 12.0, "PBE0-D3(BJ)": 18.1, "r²SCAN-D4": 26.4}}, "reacting_bonds": ["Rh–C 2.01 Å, order 1.04"], "charges_e": ["Rh +0.47"], "dipole_D": 1.52, "symmetry_number": 2}, "Ga(CH3)2Cl": {"spin": "singlet", "reacting_bonds": ["Ga–Cl 2.17 Å, order 1.04"], "charges_e": ["Ga +0.53"], "dipole_D": 2.94, "symmetry_number": 2}}, "reaction_enthalpy_at_298_K_kJ_mol": {"ωB97M-V": -141.0, "PW6B95-D3(BJ)": -141.4, "PBE0-D3(BJ)": -147.8, "r²SCAN-D4": -151.3, "CCSD(T)": -142.2, "range": "10.3 kJ/mol, 7% of their mean size", "signs": "agree"}, "of_which_zero_point_kJ_mol": 3.3, "reaction_entropy_at_298_K_J_mol_K": 13.7, "ωB97M-V_reaction_free_energy_at_1_bar_kJ_mol": {"100 °C": -146.4, "200 °C": -148.2, "300 °C": -150.0, "400 °C": -151.8}, "paths": [{"whole_spin": "singlet", "tries": 64, "path": "The lowest found. A lower one may exist.", "stages": [{"no_barrier": "On the potential the free reactants can fall together into an intermediate with both the old and the new bonds with no barrier. ωB97X-D3(BJ) single points at 27 places on that approach, from +4 to -162 kJ/mol over those molecules in their lowest spins, show none over 4 kJ/mol, though one between two of them wouldn't show, and that functional and basis tend to bind more than ωB97M-V does."}, {"saddle_between": "an intermediate with both the old and the new bonds and the products' complex, by descents in DFT", "imaginary_mode_cm-1": "73i", "enthalpy_over_the_free_reactants_at_298_K_kJ_mol": {"ωB97M-V": -113.6, "PW6B95-D3(BJ)": -113.8, "PBE0-D3(BJ)": -114.7, "r²SCAN-D4": -121.9, "CCSD(T)": -122.0, "range": "8.4 kJ/mol, 7% of their mean size", "signs": "agree"}, "of_which_zero_point_kJ_mol": 9.3, "entropy_at_298_K_J_mol_K": -195.0, "parting": ["Rh–Cl 2.25 Å, order 0.87", "Ga–C 2.32 Å, order 0.29"], "forming": ["Rh–C 2.13 Å, order 0.81", "Ga–Cl 2.37 Å, order 0.43"], "other_bonds_between_the_two": ["Rh–Ga 2.61 Å, order 0.22"], "charge_on_the_first_reactants_atoms_e": -0.13, "structure_Å": "Rh 0.00 0.00 0.00; Cl -2.08 -0.20 -0.83; Cl -0.82 0.46 2.06; Cl 0.35 1.93 -1.02; Ga -0.64 -1.86 -1.71; C -0.81 -1.81 -3.64; H -1.77 -2.24 -3.96; H 0.00 -2.38 -4.13; H -0.77 -0.77 -3.99; C 1.37 -0.74 -1.45; H 1.58 -1.82 -1.63; H 2.22 -0.42 -0.81; H 1.44 -0.20 -2.40; C -0.62 -3.18 -0.26; H 0.13 -3.97 -0.45; H -1.61 -3.64 -0.16; H -0.38 -2.71 0.71"}], "lowest_complexes_found": [{"what": "the products' complex", "enthalpy_over_the_free_reactants_at_298_K_kJ_mol": {"ωB97M-V": -304.6, "PW6B95-D3(BJ)": -305.0, "PBE0-D3(BJ)": -302.9, "r²SCAN-D4": -309.8, "range": "6.9 kJ/mol, 2% of their mean size", "signs": "agree"}, "entropy_at_298_K_J_mol_K": -192.4, "parting": ["Rh–Cl 2.72 Å, order 0.28", "Ga–C 4.03 Å, order 0.00"], "forming": ["Rh–C 2.00 Å, order 1.06", "Ga–Cl 2.18 Å, order 0.90"], "other_bonds_between_the_two": ["Rh–Ga 2.49 Å, order 0.32", "Rh–C 2.04 Å, order 1.01", "Cl–Ga 2.24 Å, order 0.69"], "charge_on_the_first_reactants_atoms_e": -0.26}, {"what": "an intermediate with both the old and the new bonds", "enthalpy_over_the_free_reactants_at_298_K_kJ_mol": {"ωB97M-V": -133.7, "PW6B95-D3(BJ)": -135.8, "PBE0-D3(BJ)": -134.9, "r²SCAN-D4": -140.4, "range": "6.7 kJ/mol, 5% of their mean size", "signs": "agree"}, "entropy_at_298_K_J_mol_K": -188.4, "parting": ["Rh–Cl 2.26 Å, order 0.87", "Ga–C 2.17 Å, order 0.48"], "forming": ["Rh–C 2.22 Å, order 0.63", "Ga–Cl 2.36 Å, order 0.44"], "other_bonds_between_the_two": ["Rh–Ga 2.42 Å, order 0.34", "Rh–C 2.44 Å, order 0.40"], "charge_on_the_first_reactants_atoms_e": -0.2}]}, {"whole_spin": "triplet", "tries": 64, "path": "The lowest found. A lower one may exist.", "stages": [{"no_saddle_in_DFT": "On the potential the free reactants can fall together into the products' complex with no barrier. ωB97X-D3(BJ) single points at 25 places on that approach, from -13 to -284 kJ/mol over those molecules in their lowest spins, rise by 7 kJ/mol, so there may be a barrier of up to about that, but a search from their top found no saddle of this reaction."}]}], "rates": {"whole_spin": "triplet", "no_saddle": "The methods enter only by the reaction's free energy, so their agreement says nothing of the rate's error.", "°C": [100, 200, 300, 400], "log10_rate_constant_cm3_per_molecule_and_s": {"hard spheres": [-9.6, -9.5, -9.5, -9.5]}, "ωB97M-V_log10_chance_per_collision": [0.0, 0.0, 0.0, 0.0], "ωB97M-V_limited_at_300_°C_by": "the reactants' meeting, so this is only a ceiling, and the need to line up can make the real rate far lower"}, "doubts": ["Some of these results are doubtful; see the notes after them."], "notes_on_the_results": {"doubts": ["RhCl3 is lower as a triplet in PW6B95-D3(BJ) (3 kJ/mol) and PBE0-D3(BJ) (10 kJ/mol) and r²SCAN-D4 (23 kJ/mol), but every method's values are for the singlet.", "RhCl3 is lower as a quintet in r²SCAN-D4 (11 kJ/mol), but every method's values are for the singlet.", "CCSD(T) is unsure for Rh(CH3)Cl2, whose T1 diagnostic is 0.053.", "A stage of the triplet path has no saddle in DFT, and its rate takes that stage to be no bottleneck.", "The rate is the triplet path's, which the reactants in their lowest spins can reach only by a change of spin. That crossing wasn't calculated, and can make it far slower.", "At 100 °C and 1 bar a complex's free energy in ωB97M-V is 87 kJ/mol under both the free reactants' and the products'. So once collisions have cooled it the pair can be held there, and the products may come far more slowly than this rate, which counts only free reactants."]}, "run_times": ["search over shapes, conformers and spins, with the learned potential OrbMol-v2, 4 runs (4 to 13 atoms): 19 to 33 s each on 4 vCPUs (AMD EPYC, Intel Xeon).", "ωB97X-D3(BJ) relaxations and vibrations, and single points in four functionals, in PySCF, 2 runs (4 to 7 atoms): 1,297 to 2,170 s each on 16 vCPUs (AMD EPYC, Intel Xeon).", "ωB97X-D3(BJ) relaxations and vibrations, and single points in four functionals, in PySCF, 2 runs (10 to 13 atoms): 248 to 341 s each on 4 vCPUs (Intel Xeon).", "search for a reaction's path, with the learned potential OrbMol-v2, 2 runs (17 atoms): 410 to 432 s each on 16 vCPUs (AMD EPYC).", "ωB97X-D3(BJ) single points along a path, in PySCF (17 atoms): 2,471 s on 8 vCPUs (AMD EPYC).", "ωB97X-D3(BJ) saddle search and vibrations, and single points in four functionals, in PySCF (17 atoms): 3,333 s on 8 vCPUs (AMD EPYC).", "ωB97X-D3(BJ) relaxation of a complex, its vibrations, and single points in four functionals, in PySCF, 3 runs (17 atoms): 2,350 to 5,037 s each on 8 vCPUs (AMD EPYC).", "CCSD(T) in a triple-zeta basis, and MP2 in that and a quadruple-zeta one, in PySCF (17 atoms): 13,609 s on 32 vCPUs (AMD EPYC).", "ωB97X-D3(BJ) single points along a path, and a saddle search from its top, in PySCF (17 atoms): 26,894 s on 8 vCPUs (AMD EPYC).", "CCSD(T) in a triple-zeta basis, and MP2 in that and a quadruple-zeta one, in PySCF, 3 runs (4 to 13 atoms): 296 to 567 s each on 8 vCPUs (AMD EPYC, Intel Xeon).", "CCSD(T) in a triple-zeta basis, and MP2 in that and a quadruple-zeta one, in PySCF (7 atoms): 1,868 s on 16 vCPUs (AMD EPYC)."]}